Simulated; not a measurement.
{"formula": "TiAgAl", "space_group": "Imma", "property": "plasma frequency and Fermi velocity", "method": {"name": "r²SCAN", "program": "The DFT code and BoltzTraP2 26.3.1", "known_error": "In our tests on 28 metals, its plasma frequencies missed the measured ones by 13% in the median and were mostly too high, most of all in the magnets Fe and FeSn, at 1.7 and 2.6 times the measured."}, "notes": ["BoltzTraP2 interpolated the bands from 865 irreducible k-points. The sums over the Fermi surface are at 300 K, without spin–orbit coupling. The plasma frequency is Drude's, unscreened. All electrons are taken to have one mean free path λ, which isn't calculated. Correlations that make electrons heavier are left out.", "These are the figures of the magnetic order that is given, and can change much with that order.", "The remaining notes are on the crystal's structure and ground state.", "r²SCAN can give a metal moments that are too large, or that the real one lacks, and can choose the wrong order."], "structure": {"cell": {"a": 5.296, "b": 5.244, "c": 7.241}, "sites": [["Ti", "4e", 0, 0.25, 0.6292], ["Ag", "4c", 0.25, 0.25, 0.25], ["Al", "4a", 0, 0, 0]], "relaxed_in": "r²SCAN", "starting_structure": "a guess, made by putting other elements into a known structure and scaling its cell"}, "values": {"plasma_frequency_eV": 3.75, "rms_fermi_velocity_1e5_m_per_s": 4.37, "resistivity_times_mean_free_path_1e-16_ohm_m2": 16.1, "lowest_plasma_frequency_eV": 3.6, "highest_plasma_frequency_eV": 4.0, "resistivity_times_mean_free_path_along_best_axis_1e-16_ohm_m2": 14.1, "resistivity_times_mean_free_path_along_worst_axis_1e-16_ohm_m2": 17.6, "spin_polarisation_of_current_percent": -4}, "ground_state": {"method": "r²SCAN", "program": "dft", "energy_above_hull_meV_per_atom": 114, "magnetic_order": "ferromagnetic"}, "notes_on_the_results": {"notes": ["The plasma frequency is 4.00 eV along b, 3.64 along c and 3.60 along a, with a root mean square of 3.75.", "The resistivity times λ is 14.1 × 10⁻¹⁶ Ω m² along b, 17.0 along a and 17.6 along c, with a harmonic mean of 16.1.", "The mean plasma frequency is 2.61 eV for the majority spin and 2.70 eV for the minority spin, which add in squares. In these sums the two spins have 0.27 and 0.20 states per eV and atom, with root-mean-square velocities of 3.98 and 4.86 × 10⁵ m/s. With one relaxation time, the current's spin polarisation is 4%, in favour of the minority spin."]}, "run_times": {"this_property": ["r²SCAN single point with band energies, 5 runs (6 atoms, 10×10×10 k-mesh, spin-polarised): from 12 s (bands at 125 k-points) to 24 s (bands at 865 k-points) on 16 vCPUs (AMD EPYC), summing to 78 s.", "BoltzTraP2, band interpolation and Boltzmann transport, 3 runs (6 atoms, 10 bands): from 10 s (125 irreducible k-points) to 16 s (865 irreducible k-points) on 4 vCPUs (AMD EPYC), summing to 39 s.", "Together these used 23 vCPU-minutes."]}}